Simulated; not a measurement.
{"material": "P6₃/mcm Mn₅Ge₃(0001) on P-3m1 SrZn₂P₂(0001)", "family": "metals on semiconductors and insulators", "design": {"substrate": "SrZn2P2", "film": "Mn5Ge3", "fit": 1}, "method": "One abrupt interface between two stoichiometric slabs in vacuum, at 0 K, with the film strained to the substrate. Indices are on the axes of each space group's standard setting. Each crystal was relaxed beforehand in r²SCAN+rVV10 in VASP. The learned potential PET-MAD ranked its faces and endings, and with D3 chose the arrangement, and but for magnetic metals and some other magnets set the film's thinning and inner displacements and each slab's far face, which DFT holds as they are. r²SCAN+rVV10 in our DFT code (PAW, 480 eV, dipole correction) relaxed up to 6 Å on each side of the interface, and the same atoms of each slab alone, for up to three pairs of endings. The values are those of the pair with the highest work of separation less the cost of its two cuts, which is the potential's less what the bare slabs gain in DFT. Band edges are those of the unstrained bulk crystals in HSE06, plus any spin–orbit shift from r²SCAN in VASP, lined up by the atoms' potentials in each slab's middle, and followed to the interface along any field there.", "check_against_measurements": {"summary": "The barriers were compared with published measurements on 249 pairs, whatever face was measured and with a pair's two barriers related by its measured gap, and were 0.45 eV off for electrons and 0.53 for holes (root mean square), with the largest misses on wide gaps. Their differences between two substrates under one metal beat predicting none, though for electrons only narrowly without the gaps of over 5 eV, but those between two metals on one substrate didn't: they were 0.44 eV off against 0.38, though 70% of those measured at 0.2 eV or more had the right sign. The works were compared with those of 62 pairs, mostly from liquid drops on ceramics or glass and then raised by 28% (the median by which the solid metals' calculated surface energies exceed their liquids' measured surface tensions), and were 0.76 J/m² too high on average, most of all on nitrides, SiC and diamond, and their differences were worse than predicting none (1.04 against 0.54 J/m²). The dipole is unchecked. Where two metals' barriers were calculated to differ by 0.65 eV or more, the measured difference was typically a third of that, so a ranking of metals is the calculation's, and may not hold in real contacts. The 25 electron barriers that were calculated at 0.6 eV or less, with 1.5 eV or more for holes, were 0.5 eV too low on average. About a fifth of the library was added after this comparison: most of its magnets, ordered alloys and semimetals, every crystal of over 24 atoms, and those with Pr, Nd or a noble gas. Eleven electron barriers with those metals, seven of them Cr's, were then 0.77 eV off, or 0.43 without Cr on BN, which was 2.2 eV too low. Three more were stopped unfinished.", "properties": {"electron barrier": {"bar": "missed, with an error in a change of substrate of 0.63 eV, against a bar of 0.40 and 1.31 for predicting no change", "least_change_taken_as_resolved": "0.65 eV"}, "hole barrier": {"bar": "missed, with an error in a change of substrate of 0.80 eV, against a bar of 0.40 and 1.71 for predicting no change", "least_change_taken_as_resolved": "0.8 eV"}}, "failed": {"a barrier's change between two metals on one substrate": "an error of 0.44 eV, against a bar of 0.40 and 0.38 for predicting no change", "work of separation": "an error in a change of 1.04 J/m², against a bar of 0.45 and 0.54 for predicting no change"}}, "known_limit": "Against measurements of liquid metals on crystals with a gap, this method's works of separation did worse than predicting no change. They are those of ideal, clean faces, and can be many times the measured ones, above all on diamond, SiC and nitrides.", "warnings": ["r²SCAN often makes a magnetic metal's moments too large, as it may Mn₅Ge₃'s.", "Nothing tests how far the two crystals would react in time, or whether this interface could be grown. Other faces, endings or oxygen contents can give very different values."], "caution": "Some of these results are doubtful; see the notes after them.", "substrate": {"formula": "SrZn2P2", "space_group": "P-3m1", "lattice_lengths_A": [4.068, 4.068, 7.079], "face": "(0001)", "cells_in_the_ending": 1, "outer_planes_before_relaxing": "Zn, P at 0.7 Å, Sr at 2.6 Å", "on_the_relaxed_bare_face": "each element's outermost atom lies at a depth of 0.0 Å for Zn, 0.3 Å for P and 2.4 Å for Sr", "hse06_gap_eV": 1.45, "r2scan_rvv10_gap_without_spin_orbit_coupling_eV": 1.05, "spin_orbit_coupling_included": true, "bare_ionisation_energy_eV": 5.01, "bare_electron_affinity_eV": 3.57}, "film": {"formula": "Mn5Ge3", "space_group": "P6_3/mcm", "lattice_lengths_A": [7.166, 7.166, 4.981], "face": "(0001)", "cells_in_the_ending": 1, "outer_planes_before_relaxing": "Mn₂, Mn₃Ge₃ at 1.2 Å, Mn₂ at 2.5 Å", "on_the_relaxed_bare_face": "each element's outermost atom lies at a depth of 0.0 Å for Mn and 1.2 Å for Ge", "note": "The lattice lengths are the unstrained crystal's, and the bare levels the strained film's.", "bare_work_function_eV": 3.74}, "fit": "1 cell of Mn₅Ge₃(0001) on 3 of SrZn₂P₂(0001), with [2-1-10] along [1-100], in 43.0 Å² and 100 atoms; the film is strained by −1.7% and −1.7% in the plane and +1.8% along its normal", "values": {"electron_barrier_eV": 1.19, "hole_barrier_eV": 0.26, "work_of_separation_J_per_m2": 1.94, "shortest_distance_across_A": 2.28, "interface_dipole_eV": -1.02}, "standard_errors": {"electron_barrier_eV": 0.2, "hole_barrier_eV": 0.2, "interface_dipole_eV": 0.2}, "definitions": {"electron_barrier_eV": "The substrate's conduction edge less the Fermi level.", "hole_barrier_eV": "The Fermi level less the substrate's valence edge.", "work_of_separation_J_per_m2": "The energy to part the interface into two relaxed slabs, with the film still strained.", "shortest_distance_across_A": "The shortest distance between an atom of the substrate and one of the film.", "interface_dipole_eV": "How far joining raises the film's levels against the substrate's, from where a common vacuum level puts them.", "standard_errors": "Rough allowances for tied endings, a field in a slab, charge in r²SCAN's bands or a semimetal's gap on the k-mesh. They aren't statistical, and leave out the method's own error."}, "search": ["the learned potential PET-MAD, with D3's dispersion, relaxed 48 placings of 3 pairs of endings, and has a work of separation of 3.08 J/m² for this one", "SrZn₂P₂ ends, before relaxing and in one cell of its face, in Zn, P at 0.7 Å, Sr at 2.6 Å", "Mn₅Ge₃ ends, before relaxing and in one cell of its face, in Mn₂, Mn₃Ge₃ at 1.2 Å, Mn₂ at 2.5 Å", "the potential has no spin, and was given V in place of Mn", "in the search, magnetic Mn₅Ge₃ kept its bulk's structure throughout"], "other_endings": ["in the same DFT with Mn₅Ge₃ ending in Mn, Mn₃Ge₃ at 1.2 Å, Mn₂ at 2.5 Å (the cut goes through a plane of Mn₂, and leaves it partly filled, with Mn), which ranks 0.65 J/m² behind: electron barrier 0.40 eV, hole barrier 1.04 eV, dipole +0.13 eV and work of separation 1.29 J/m², with a bare work function of 4.10 eV for Mn₅Ge₃ and Mn–P nearest across (its joined cell's furthest atom, of P, moved 1.23 Å; less sure, for a rearranged joined cell)", "in the same DFT with Mn₅Ge₃ ending in Mn₃Ge₃, Mn₂ at 1.2 Å, Mn₃Ge₃ at 2.5 Å, which ranks 0.72 J/m² behind: electron barrier 0.66 eV, hole barrier 0.79 eV, dipole +0.26 eV and work of separation 1.28 J/m², with a bare work function of 4.49 eV for Mn₅Ge₃ and Mn–P nearest across (its joined cell's furthest atom, of Ge, moved 0.23 Å)"], "bonding": "shortest distance across 2.28 Å (Mn–P, the film's atom first); contacts within 1.17 times their covalent radii and 0.7 Å of both atoms' shortest: Mn–P 4.7 per nm² at 2.28 Å, Mn–Zn 20.9 per nm² at 2.78–2.94 Å", "magnetism": ["bulk Mn₅Ge₃ is ferromagnetic, with 2.8 to 3.5 µB on Mn and 15.3 µB for each formula unit, which came lowest from 7 collinear starts in VASP's r²SCAN before it was relaxed, by 80 meV for each magnetic atom; longer and non-collinear orders weren't tried, and the real crystal's may differ", "in our DFT code's spheres, which differ from VASP's, its magnetic atoms nearest the interface have 3.2 µB on Mn, against 3.8 µB on Mn at the bare face; inside the slab they have 3.3 µB on Mn", "with spins started as in the bulk, the joined cell has 79.3 µB, and its parts 82.6"], "moments_of_the_structures_atoms_bohr_magnetons": [-0.0, -0.0, -0.0, -0.0, -0.0, -0.0, -0.0, -0.0, -0.0, -0.0, -0.0, -0.0, 0.0, 0.0, -0.0, 0.0, 0.0, 0.0, -0.01, -0.02, -0.0, -0.0, -0.0, -0.0, -0.0, -0.0, -0.0, -0.0, -0.0, -0.0, -0.0, -0.0, 0.0, 0.0, -0.0, 0.0, 0.0, 0.0, -0.01, -0.02, -0.0, -0.0, -0.0, -0.0, -0.0, -0.0, -0.0, -0.0, -0.0, -0.0, -0.0, -0.0, 0.0, -0.0, -0.0, 0.0, 0.0, 0.0, 0.02, -0.02, 3.67, 3.67, 3.67, -0.18, -0.18, -0.18, 3.12, 3.12, 3.38, 3.38, 3.38, -0.15, -0.15, -0.15, 2.7, 2.7, 3.34, 3.34, 3.34, -0.16, -0.16, -0.16, 2.56, 2.56, 3.39, 3.39, 3.39, -0.17, -0.17, -0.17, 2.7, 2.7, 3.4, 3.41, 3.4, -0.16, -0.16, -0.16, 3.2, 3.2], "structure": {"cell_A": [[0.0, 7.046, 0.0], [-6.102, -3.523, 0.0], [0.0, 0.0, 53.76]], "symbols": "Zn P Sr P Zn Zn P Sr P Zn Zn P Sr P Zn Zn P Sr P Zn Zn P Sr P Zn Zn P Sr P Zn Zn P Sr P Zn Zn P Sr P Zn Zn P Sr P Zn Zn P Sr P Zn Zn P Sr P Zn Zn P Sr P Zn Mn Mn Mn Ge Ge Ge Mn Mn Mn Mn Mn Ge Ge Ge Mn Mn Mn Mn Mn Ge Ge Ge Mn Mn Mn Mn Mn Ge Ge Ge Mn Mn Mn Mn Mn Ge Ge Ge Mn Mn", "substrate_atoms": 60, "positions_from_the_learned_potential_A": [[-2.04, 1.18, 7.32], [-4.07, 2.35, 7.67], [-4.07, 0.0, 9.74], [-2.03, 1.17, 11.67], [-4.07, 2.35, 12.33], [-2.03, 1.17, 14.18], [-4.07, 2.35, 14.84], [-4.07, 0.0, 16.8], [-2.03, 1.17, 18.75], [-4.07, 2.35, 19.41], [-2.03, 1.17, 21.26], [-4.07, 2.35, 21.92], [-4.07, 0.0, 23.87], [-2.03, 1.17, 25.83], [-4.07, 2.35, 26.49], [-2.03, 1.17, 28.34], [-4.07, 2.35, 29.02], [-4.06, -0.01, 30.9], [-2.03, 1.17, 32.75], [-4.04, 2.35, 33.72], [-4.07, -2.35, 7.32], [-0.0, 2.35, 7.67], [-0.0, 0.0, 9.74], [-4.07, -2.35, 11.67], [-0.0, 2.35, 12.33], [-4.07, -2.35, 14.18], [-0.0, 2.35, 14.84], [0.0, 0.0, 16.8], [-4.07, -2.35, 18.75], [-0.0, 2.35, 19.41], [-4.07, -2.35, 21.26], [-0.0, 2.35, 21.92], [0.0, 0.0, 23.87], [-4.07, -2.35, 25.83], [-0.0, 2.35, 26.49], [-4.07, -2.35, 28.34], [-0.0, 2.35, 29.02], [-0.0, 0.01, 30.9], [-4.07, 4.69, 32.75], [-6.1, -1.21, 33.72], [-0.0, 4.7, 7.32], [-2.04, -1.17, 7.67], [-2.04, 3.52, 9.74], [-0.0, 4.7, 11.67], [-2.03, 5.87, 12.33], [-0.0, 4.7, 14.18], [-2.03, 5.87, 14.84], [-2.03, 3.52, 16.8], [-0.0, 4.7, 18.75], [-2.03, 5.87, 19.41], [-0.0, 4.7, 21.26], [-2.03, 5.87, 21.92], [-2.03, 3.52, 23.87], [-0.0, 4.7, 25.83], [-2.03, 5.87, 26.49], [-0.0, 4.7, 28.34], [-2.04, 5.87, 29.02], [-2.04, 3.51, 30.91], [-6.1, 1.17, 34.32], [-2.05, -1.17, 33.72], [-6.1, -0.54, 46.44], [-1.47, 5.54, 46.44], [-4.62, 2.01, 46.44], [-6.1, -3.1, 46.44], [-3.69, -0.23, 46.44], [-2.4, 3.3, 46.44], [-4.06, 4.69, 45.17], [-2.03, 1.16, 45.17], [-6.1, 2.86, 43.9], [-4.62, 0.31, 43.9], [-1.47, 3.84, 43.9], [-6.1, -1.62, 43.9], [-2.4, -0.97, 43.9], [-3.69, 2.56, 43.9], [-2.03, 1.16, 42.63], [-4.06, 4.69, 42.63], [-6.1, -0.54, 41.37], [-1.47, 5.54, 41.37], [-4.62, 2.01, 41.37], [-6.1, -3.1, 41.37], [-3.69, -0.23, 41.37], [-2.4, 3.3, 41.37], [-4.06, 4.69, 40.1], [-2.03, 1.16, 40.1], [-6.1, 2.86, 38.83], [-4.62, 0.31, 38.83], [-1.47, 3.84, 38.83], [-6.1, -1.62, 38.83], [-2.4, -0.97, 38.83], [-3.69, 2.56, 38.83], [-2.03, 1.16, 37.56], [-4.06, 4.69, 37.56], [-6.1, -0.54, 36.29], [-1.47, 5.54, 36.29], [-4.62, 2.01, 36.29], [-6.1, -3.1, 36.29], [-3.69, -0.23, 36.29], [-2.4, 3.3, 36.29], [-4.06, 4.69, 35.03], [-2.03, 1.16, 35.03]], "relaxed_positions_A": [[-2.04, 1.18, 7.32], [-4.07, 2.35, 7.67], [-4.07, 0.0, 9.74], [-2.03, 1.17, 11.67], [-4.07, 2.35, 12.33], [-2.03, 1.17, 14.18], [-4.07, 2.35, 14.84], [-4.07, 0.0, 16.8], [-2.03, 1.17, 18.75], [-4.07, 2.35, 19.41], [-2.03, 1.17, 21.26], [-4.07, 2.35, 21.92], [-4.07, 0.0, 23.87], [-2.03, 1.17, 25.83], [-4.07, 2.35, 26.49], [-2.03, 1.17, 28.34], [-4.06, 2.35, 29.0], [-4.1, 0.02, 30.96], [-2.04, 1.18, 32.85], [-4.12, 2.32, 33.69], [-4.07, -2.35, 7.32], [-0.0, 2.35, 7.67], [-0.0, 0.0, 9.74], [-4.07, -2.35, 11.67], [0.0, 2.35, 12.33], [-4.07, -2.35, 14.18], [0.0, 2.35, 14.84], [0.0, 0.0, 16.8], [-4.07, -2.35, 18.75], [0.0, 2.35, 19.41], [-4.07, -2.35, 21.26], [0.0, 2.35, 21.92], [0.0, 0.0, 23.87], [-4.07, -2.35, 25.83], [0.0, 2.35, 26.49], [-4.07, -2.35, 28.34], [-0.0, 2.34, 29.0], [-0.0, -0.04, 30.96], [-4.07, 4.7, 32.85], [-6.1, -1.11, 33.69], [-0.0, 4.7, 7.32], [-2.04, -1.17, 7.67], [-2.04, 3.52, 9.74], [-0.0, 4.7, 11.67], [-2.03, 5.87, 12.33], [0.0, 4.7, 14.18], [-2.03, 5.87, 14.84], [-2.03, 3.52, 16.8], [0.0, 4.7, 18.75], [-2.03, 5.87, 19.41], [0.0, 4.7, 21.26], [-2.03, 5.87, 21.92], [-2.03, 3.52, 23.87], [0.0, 4.7, 25.83], [-2.03, 5.87, 26.49], [0.0, 4.7, 28.34], [-2.04, 5.88, 29.0], [-2.0, 3.54, 30.96], [-6.1, 1.18, 32.98], [-1.98, -1.2, 33.69], [-6.11, -0.52, 46.52], [-1.48, 5.55, 46.52], [-4.63, 2.03, 46.52], [-6.11, -3.09, 46.52], [-3.7, -0.21, 46.52], [-2.41, 3.31, 46.52], [-4.07, 4.7, 45.25], [-2.04, 1.18, 45.25], [-6.11, 2.88, 43.99], [-4.63, 0.33, 43.99], [-1.48, 3.85, 43.99], [-6.11, -1.6, 43.99], [-2.41, -0.95, 43.99], [-3.7, 2.57, 43.99], [-2.04, 1.18, 42.72], [-4.07, 4.7, 42.72], [-6.11, -0.52, 41.45], [-1.48, 5.55, 41.45], [-4.63, 2.03, 41.45], [-6.11, -3.09, 41.45], [-3.7, -0.21, 41.45], [-2.41, 3.31, 41.45], [-4.07, 4.7, 40.21], [-2.04, 1.18, 40.21], [-6.11, 2.88, 38.97], [-4.63, 0.33, 38.97], [-1.48, 3.85, 38.97], [-6.11, -1.62, 38.96], [-2.43, -0.94, 38.96], [-3.68, 2.58, 38.96], [-2.04, 1.18, 37.69], [-4.07, 4.7, 37.69], [-6.11, -0.58, 36.59], [-1.52, 5.58, 36.59], [-4.58, 2.06, 36.59], [-6.1, -3.11, 36.33], [-3.72, -0.2, 36.33], [-2.39, 3.32, 36.33], [-4.07, 4.7, 35.13], [-2.04, 1.17, 35.13]], "largest_force_eV_per_A": 0.068}, "notes_on_the_results": {"warnings": ["The Fermi level has reached r²SCAN's own valence band, whose carriers hold it back, so the barriers are less sure. The edges are read just behind the relaxed atoms."]}, "run_times": ["structure search with the learned potential PET-MAD and D3 (100 atoms): 193 s on 16 vCPUs (AMD EPYC).", "r²SCAN+rVV10 potentials and edges of a bulk crystal in our DFT code (5 atoms): 5 s on 16 vCPUs (AMD EPYC).", "HSE06 band edges of a bulk crystal in our DFT code (5 atoms): 10 s on 16 vCPUs (Intel Xeon).", "r²SCAN+rVV10 relaxation of a slab in our DFT code, 7 runs (40 to 100 atoms): 33 to 3,388 s each on 16 vCPUs (AMD EPYC, Intel Xeon).", "r²SCAN+rVV10 single point of a slab in our DFT code, 3 runs (100 atoms): 353 to 619 s each on 60 vCPUs (AMD EPYC, Intel Xeon).", "r²SCAN+rVV10 single point of a slab in our DFT code, 4 runs (40 to 60 atoms): 172 to 445 s each on 16 vCPUs (AMD EPYC, Intel Xeon)."]}